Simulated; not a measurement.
{"formula": "Rh4Sn3Te", "space_group": "Pm", "property": "Bader charges", "method": {"name": "r²SCAN, with Bader's analysis of the density", "program": "our DFT code", "known_error": "In our tests on over 100 crystals, our DFT code's and VASP's mean charges of an element differed by 0.01 e in the median, and by about 0.3 e at most, in perchlorates, where our DFT code's match a calculation with all the electrons."}, "notes": ["Sites are numbered by element in the order of the structure's list, and are given only where an element's atoms differ by 0.05 e or more.", "A Bader charge is not an oxidation state: in a salt it's usually smaller, and in an alloy it also counts how the atoms share the space.", "Our own script averages the atoms' charges, and gives any maximum of the density on a bond between two like atoms of a non-metal or metalloid to those atoms.", "Electrons between the atoms, as in an electride, count as an atom's unless the density has a maximum there.", "The values leave out spin–orbit coupling."], "values": {"mean_charges_e": {"Rh": -0.56, "Sn": 0.67, "Te": 0.21}, "charges_of_unlike_sites_e": {"Rh1": -0.48, "Rh2": -0.54, "Rh3": -0.59, "Rh4": -0.63, "Sn1": 0.67, "Sn2": 0.72, "Sn3": 0.63}, "mean_basin_volumes_Å3": {"Rh": 18.4, "Sn": 18.1, "Te": 21.1}}, "structure": {"cell": {"a": 5.849, "b": 3.893, "c": 6.553, "beta": 90.08}, "sites": [["Rh", "1a", 0, 0, 0], ["Rh", "1a", 0.4935, 0, 0.0922], ["Rh", "1b", 0.0127, 0.5, 0.5851], ["Rh", "1b", 0.5066, 0.5, 0.495], ["Sn", "1a", 0.3087, 0, 0.7085], ["Sn", "1a", 0.7959, 0, 0.3884], ["Sn", "1b", 0.7023, 0.5, 0.8783], ["Te", "1b", 0.1999, 0.5, 0.2101]], "relaxed_in": "r²SCAN", "starting_structure": "a guess, made by putting other elements into another crystal's structure, and relaxing or resizing it with learned potentials"}, "ground_state": {"method": "r²SCAN", "program": "our DFT code", "energy_above_hull_meV_per_atom": 0, "magnetic_order": "none"}, "run_times": {"this_property": ["Our DFT code, r²SCAN single point with Bader charges (8 atoms, 600 k-points): 30 s on 16 vCPUs (AMD EPYC)."]}}